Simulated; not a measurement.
{"series": "Selective deposition: each precursor on a layer of HBpin [pinacolborane] on amorphous SiO₂ with 4.1 OH per nm²", "what_changes": "the precursor", "about": "These values are gathered from the members' own records, and the series may have further members that aren't given here. A pair of members is compared in the methods that have both. The methods disagree on it if two put it in opposite orders, each by more than any stated margin, and it's otherwise too close to tell if one is within that margin. Signs are counted likewise. A percentage is null where the mean size is within the margin. Agreement between methods doesn't show that they're right.", "quantities": [{"quantity": "the whole precursor's adsorption energy on the full layer, in eV", "methods_and_checks": ["Plane-wave PAW DFT on slabs in the DFT code. Learned potentials proposed the structures, r²SCAN+rVV10 converged them, and any other method is a single point on those. Energies have no zero-point terms. Each member has the fastest of its searched reactions, by transition-state theory at 250 °C and 10 Pa, so the sort can change along the series. A product can fall back until its by-product leaves, or until a further step uses it up, which is assumed to take a second. An H atom that splits off an arriving molecule on a metal is assumed not to return. The layer is one packing in a small periodic cell, on an ideal slab, and a missing molecule repeats in every cell. A real layer has a range of gaps, and boundaries and dirt, and can spread aside to make room. A co-reactant can also change it, as by hydrolysing a silane's remaining ligands. So these numbers don't say whether a real film grows. No barrier in a layer has been checked against a measurement. Forty cases on layers were searched again, from another seed and with twice the effort. In r²SCAN+rVV10, 76 bound states moved by 0.06 eV on average (5% of the binding), and three were lower by 0.2 to 0.9 eV. 126 reactions' tops moved by 0.15 eV (13% of their mean distance from the gas's level): 12 were lower by 0.2 to 1.3 eV, and 14 higher by 0.2 to 1.0. So the fastest rate at 250 °C moved over a hundredfold on 17 of 75 faces. Both searches share their potentials and their rules for sites, and can miss the same path. These are calculated steps on ideal slabs, and no forecast of whether or where a film grows, even where the methods agree. A rule that we built on such steps called 22 of 50 published cases of selective deposition rightly (44%), where always saying “no selectivity” gets 25."], "members": [{"member": "MoCl₅ [molybdenum pentachloride]", "r²SCAN+rVV10": -0.62, "rev-vdW-DF2": -0.59, "optB88-vdW": -0.86, "HSE06-D3(BJ)": -0.75}, {"member": "MoO₂Cl₂ [dichlorodioxomolybdenum]", "r²SCAN+rVV10": -0.47, "rev-vdW-DF2": -0.38, "optB88-vdW": -0.6, "HSE06-D3(BJ)": -0.54, "ωB97M-V": -0.51}], "agreement": {"margin": 0.1, "all methods": {"on_each_member's_sign": {"agree": 2, "disagree": 0}, "on_each_pair's_order": {"agree": 1, "disagree": 0}}, "rev-vdW-DF2 against r²SCAN+rVV10": {"on_each_member's_sign": {"agree": 2, "disagree": 0}, "on_each_pair's_order": {"agree": 1, "disagree": 0}, "mean_difference": 0.06, "mean_absolute_difference_as_percent_of_the_mean_size": 11.0, "mean_absolute_difference_in_changes_between_members_as_percent_of_their_mean_size": 40.0}, "optB88-vdW against r²SCAN+rVV10": {"on_each_member's_sign": {"agree": 2, "disagree": 0}, "on_each_pair's_order": {"agree": 1, "disagree": 0}, "mean_difference": -0.185, "mean_absolute_difference_as_percent_of_the_mean_size": 33.9, "mean_absolute_difference_in_changes_between_members_as_percent_of_their_mean_size": 73.3}, "HSE06-D3(BJ) against r²SCAN+rVV10": {"on_each_member's_sign": {"agree": 2, "disagree": 0}, "on_each_pair's_order": {"agree": 1, "disagree": 0}, "mean_difference": -0.1, "mean_absolute_difference_as_percent_of_the_mean_size": 18.3, "mean_absolute_difference_in_changes_between_members_as_percent_of_their_mean_size": 40.0}}}, {"quantity": "the energy of the fastest reaction's top on the full layer, from the reactants, in eV", "methods_and_checks": ["Plane-wave PAW DFT on slabs in the DFT code. Learned potentials proposed the structures, r²SCAN+rVV10 converged them, and any other method is a single point on those. Energies have no zero-point terms. Each member has the fastest of its searched reactions, by transition-state theory at 250 °C and 10 Pa, so the sort can change along the series. A product can fall back until its by-product leaves, or until a further step uses it up, which is assumed to take a second. An H atom that splits off an arriving molecule on a metal is assumed not to return. The layer is one packing in a small periodic cell, on an ideal slab, and a missing molecule repeats in every cell. A real layer has a range of gaps, and boundaries and dirt, and can spread aside to make room. A co-reactant can also change it, as by hydrolysing a silane's remaining ligands. So these numbers don't say whether a real film grows. No barrier in a layer has been checked against a measurement. Forty cases on layers were searched again, from another seed and with twice the effort. In r²SCAN+rVV10, 76 bound states moved by 0.06 eV on average (5% of the binding), and three were lower by 0.2 to 0.9 eV. 126 reactions' tops moved by 0.15 eV (13% of their mean distance from the gas's level): 12 were lower by 0.2 to 1.3 eV, and 14 higher by 0.2 to 1.0. So the fastest rate at 250 °C moved over a hundredfold on 17 of 75 faces. Both searches share their potentials and their rules for sites, and can miss the same path. These are calculated steps on ideal slabs, and no forecast of whether or where a film grows, even where the methods agree. A rule that we built on such steps called 22 of 50 published cases of selective deposition rightly (44%), where always saying “no selectivity” gets 25."], "members": [{"member": "MoCl₅ [molybdenum pentachloride]", "note": "O–[C₆H₁₂BO₂]* + MoCl₅ → O–MoCl₄* + [C₆H₁₂BO₂]Cl, where the inhibitor's group is in square brackets.", "r²SCAN+rVV10": 1.46, "rev-vdW-DF2": 1.6, "optB88-vdW": 1.22, "HSE06-D3(BJ)": 1.49}, {"member": "MoO₂Cl₂ [dichlorodioxomolybdenum]", "note": "O–[C₆H₁₂BO₂]* + MoO₂Cl₂ → O–MoOCl₂(O[C₆H₁₂BO₂])*, where the inhibitor's group is in square brackets.", "r²SCAN+rVV10": 0.53, "rev-vdW-DF2": 0.72, "optB88-vdW": 0.46, "HSE06-D3(BJ)": 0.6, "ωB97M-V": 0.61}], "agreement": {"margin": 0.1, "all methods": {"on_each_member's_sign": {"agree": 2, "disagree": 0}, "on_each_pair's_order": {"agree": 1, "disagree": 0}}, "rev-vdW-DF2 against r²SCAN+rVV10": {"on_each_member's_sign": {"agree": 2, "disagree": 0}, "on_each_pair's_order": {"agree": 1, "disagree": 0}, "mean_difference": 0.165, "mean_absolute_difference_as_percent_of_the_mean_size": 16.6, "mean_absolute_difference_in_changes_between_members_as_percent_of_their_mean_size": 5.4}, "optB88-vdW against r²SCAN+rVV10": {"on_each_member's_sign": {"agree": 2, "disagree": 0}, "on_each_pair's_order": {"agree": 1, "disagree": 0}, "mean_difference": -0.155, "mean_absolute_difference_as_percent_of_the_mean_size": 15.6, "mean_absolute_difference_in_changes_between_members_as_percent_of_their_mean_size": 18.3}, "HSE06-D3(BJ) against r²SCAN+rVV10": {"on_each_member's_sign": {"agree": 2, "disagree": 0}, "on_each_pair's_order": {"agree": 1, "disagree": 0}, "mean_difference": 0.05, "mean_absolute_difference_as_percent_of_the_mean_size": 5.0, "mean_absolute_difference_in_changes_between_members_as_percent_of_their_mean_size": 4.3}}}, {"quantity": "the whole precursor's adsorption energy on the layer with one molecule missing, in eV", "methods_and_checks": ["Plane-wave PAW DFT on slabs in the DFT code. Learned potentials proposed the structures, r²SCAN+rVV10 converged them, and any other method is a single point on those. Energies have no zero-point terms. Each member has the fastest of its searched reactions, by transition-state theory at 250 °C and 10 Pa, so the sort can change along the series. A product can fall back until its by-product leaves, or until a further step uses it up, which is assumed to take a second. An H atom that splits off an arriving molecule on a metal is assumed not to return. The layer is one packing in a small periodic cell, on an ideal slab, and a missing molecule repeats in every cell. A real layer has a range of gaps, and boundaries and dirt, and can spread aside to make room. A co-reactant can also change it, as by hydrolysing a silane's remaining ligands. So these numbers don't say whether a real film grows. No barrier in a layer has been checked against a measurement. Forty cases on layers were searched again, from another seed and with twice the effort. In r²SCAN+rVV10, 76 bound states moved by 0.06 eV on average (5% of the binding), and three were lower by 0.2 to 0.9 eV. 126 reactions' tops moved by 0.15 eV (13% of their mean distance from the gas's level): 12 were lower by 0.2 to 1.3 eV, and 14 higher by 0.2 to 1.0. So the fastest rate at 250 °C moved over a hundredfold on 17 of 75 faces. Both searches share their potentials and their rules for sites, and can miss the same path. These are calculated steps on ideal slabs, and no forecast of whether or where a film grows, even where the methods agree. A rule that we built on such steps called 22 of 50 published cases of selective deposition rightly (44%), where always saying “no selectivity” gets 25."], "members": [{"member": "MoCl₅ [molybdenum pentachloride]", "r²SCAN+rVV10": -0.75, "rev-vdW-DF2": -0.66, "optB88-vdW": -0.98, "HSE06-D3(BJ)": -0.89}, {"member": "MoO₂Cl₂ [dichlorodioxomolybdenum]", "r²SCAN+rVV10": -0.64, "rev-vdW-DF2": -0.51, "optB88-vdW": -0.78, "HSE06-D3(BJ)": -0.77}], "agreement": {"margin": 0.1, "all methods": {"on_each_member's_sign": {"agree": 2, "disagree": 0}, "on_each_pair's_order": {"agree": 1, "disagree": 0}}, "rev-vdW-DF2 against r²SCAN+rVV10": {"on_each_member's_sign": {"agree": 2, "disagree": 0}, "on_each_pair's_order": {"agree": 1, "disagree": 0}, "mean_difference": 0.11, "mean_absolute_difference_as_percent_of_the_mean_size": 15.8, "mean_absolute_difference_in_changes_between_members_as_percent_of_their_mean_size": 36.4}, "optB88-vdW against r²SCAN+rVV10": {"on_each_member's_sign": {"agree": 2, "disagree": 0}, "on_each_pair's_order": {"agree": 1, "disagree": 0}, "mean_difference": -0.185, "mean_absolute_difference_as_percent_of_the_mean_size": 26.6, "mean_absolute_difference_in_changes_between_members_as_percent_of_their_mean_size": 81.8}, "HSE06-D3(BJ) against r²SCAN+rVV10": {"on_each_member's_sign": {"agree": 2, "disagree": 0}, "on_each_pair's_order": {"agree": 1, "disagree": 0}, "mean_difference": -0.135, "mean_absolute_difference_as_percent_of_the_mean_size": 19.4, "mean_absolute_difference_in_changes_between_members_as_percent_of_their_mean_size": 9.1}}}, {"quantity": "the energy of the fastest reaction's top on the layer with one molecule missing, from the reactants, in eV", "methods_and_checks": ["Plane-wave PAW DFT on slabs in the DFT code. Learned potentials proposed the structures, r²SCAN+rVV10 converged them, and any other method is a single point on those. Energies have no zero-point terms. Each member has the fastest of its searched reactions, by transition-state theory at 250 °C and 10 Pa, so the sort can change along the series. A product can fall back until its by-product leaves, or until a further step uses it up, which is assumed to take a second. An H atom that splits off an arriving molecule on a metal is assumed not to return. The layer is one packing in a small periodic cell, on an ideal slab, and a missing molecule repeats in every cell. A real layer has a range of gaps, and boundaries and dirt, and can spread aside to make room. A co-reactant can also change it, as by hydrolysing a silane's remaining ligands. So these numbers don't say whether a real film grows. No barrier in a layer has been checked against a measurement. Forty cases on layers were searched again, from another seed and with twice the effort. In r²SCAN+rVV10, 76 bound states moved by 0.06 eV on average (5% of the binding), and three were lower by 0.2 to 0.9 eV. 126 reactions' tops moved by 0.15 eV (13% of their mean distance from the gas's level): 12 were lower by 0.2 to 1.3 eV, and 14 higher by 0.2 to 1.0. So the fastest rate at 250 °C moved over a hundredfold on 17 of 75 faces. Both searches share their potentials and their rules for sites, and can miss the same path. These are calculated steps on ideal slabs, and no forecast of whether or where a film grows, even where the methods agree. A rule that we built on such steps called 22 of 50 published cases of selective deposition rightly (44%), where always saying “no selectivity” gets 25."], "members": [{"member": "MoCl₅ [molybdenum pentachloride]", "note": "O–H* + MoCl₅ → O–MoCl₄* + HCl.", "r²SCAN+rVV10": 0.29, "rev-vdW-DF2": 0.43, "optB88-vdW": 0.17, "HSE06-D3(BJ)": 0.29}, {"member": "MoO₂Cl₂ [dichlorodioxomolybdenum]", "note": "O–H* + MoO₂Cl₂ → O–MoO₂Cl* + HCl.", "r²SCAN+rVV10": 0.02, "rev-vdW-DF2": 0.2, "optB88-vdW": -0.05, "HSE06-D3(BJ)": 0.04}], "agreement": {"margin": 0.1, "all methods": {"on_each_member's_sign": {"agree": 1, "disagree": 0, "too_close_to_tell": 1}, "on_each_pair's_order": {"agree": 1, "disagree": 0}}, "rev-vdW-DF2 against r²SCAN+rVV10": {"on_each_member's_sign": {"agree": 1, "disagree": 0, "too_close_to_tell": 1}, "on_each_pair's_order": {"agree": 1, "disagree": 0}, "mean_difference": 0.16, "mean_absolute_difference_as_percent_of_the_mean_size": 103.2, "mean_absolute_difference_in_changes_between_members_as_percent_of_their_mean_size": 14.8}, "optB88-vdW against r²SCAN+rVV10": {"on_each_member's_sign": {"agree": 1, "disagree": 0, "too_close_to_tell": 1}, "on_each_pair's_order": {"agree": 1, "disagree": 0}, "mean_difference": -0.095, "mean_absolute_difference_as_percent_of_the_mean_size": 61.3, "mean_absolute_difference_in_changes_between_members_as_percent_of_their_mean_size": 18.5}, "HSE06-D3(BJ) against r²SCAN+rVV10": {"on_each_member's_sign": {"agree": 1, "disagree": 0, "too_close_to_tell": 1}, "on_each_pair's_order": {"agree": 1, "disagree": 0}, "mean_difference": 0.01, "mean_absolute_difference_as_percent_of_the_mean_size": 6.5, "mean_absolute_difference_in_changes_between_members_as_percent_of_their_mean_size": 7.4}}}]}